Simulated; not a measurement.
{"material": "amorphous Ge₂₁Sb₁₅S₆₄", "family": "chalcogenide glasses", "design": {"Ge": 21, "As": 0, "Sb": 15, "Si": 0, "Ga": 0, "chalcogens": {"S": 100}}, "nominal_atomic_percent": {"Ge": 21, "Sb": 15, "S": 64.0}, "method": "One small cell of this glass, which a learned potential quenched from the melt. r²SCAN-D3 in the DFT code relaxed the atoms without spin, in a cell whose volume the potential had set, and HSE06 was run on the result. A gap lies between a cell's highest filled and lowest empty levels at Γ. The gap without tail states leaves about four orbitals per hundred atoms out of each band. The formation energy is from the elements' crystals, with no correction. The quench is many orders of magnitude faster than any real melt's, and the glass has no hydrogen or pores, so a deposited film may be denser or lighter. This composition may crystallise or unmix when it is really melted. In tests r²SCAN-D3 lowered the potential's resting cells by 20 to 75 meV/atom, so the potential's structures are approximate.", "check_against_measurements": "None of these values has been checked against measurements.", "atoms_in_the_cell": {"Ge": 17, "S": 52, "Sb": 12}, "shows_crystalline_order": false, "formation_energy_ev_per_atom": -0.27, "r2scan_gap_ev": 1.574, "r2scan_gap_without_tail_states_ev": 2.259, "hse06_gap_ev": 2.062, "hse06_gap_without_tail_states_ev": 2.861, "relaxation": {"converged": true, "steps": 14, "energy_change_ev": -1.707, "largest_force_left_ev_per_angstrom": 0.05}, "structure_from_the_learned_potential": {"cubic_cell_side_angstrom": 13.358, "positions_angstrom": {"Ge": [[11.87, 12.63, 4.761], [2.286, 9.91, 1.29], [11.741, 12.389, 1.429], [0.811, 6.554, 8.388], [7.753, 12.533, 9.3], [10.012, 7.007, 0.463], [6.546, 11.093, 3.579], [9.012, 10.948, 6.15], [8.743, 2.235, 10.711], [1.326, 12.315, 12.386], [2.073, 9.141, 7.721], [2.248, 6.384, 1.826], [5.677, 3.577, 12.245], [9.963, 12.633, 11.651], [8.795, 8.45, 3.269], [3.271, 10.704, 4.676], [0.105, 2.019, 5.932]], "S": [[6.633, 5.45, 12.951], [10.0, 4.092, 10.829], [5.699, 13.161, 8.702], [7.598, 12.376, 5.126], [0.187, 9.28, 0.928], [3.629, 8.139, 1.542], [0.466, 3.246, 4.104], [2.303, 0.551, 11.15], [10.063, 7.346, 9.024], [8.143, 10.298, 2.245], [2.94, 7.065, 7.827], [9.258, 1.272, 12.64], [12.433, 1.73, 10.428], [1.329, 2.684, 7.695], [3.815, 12.466, 5.888], [0.107, 8.67, 8.708], [0.325, 13.338, 0.781], [7.112, 6.986, 3.002], [7.778, 11.858, 11.394], [11.952, 11.05, 3.209], [3.102, 10.692, 8.908], [0.589, 13.279, 5.319], [11.438, 2.188, 6.785], [5.179, 9.51, 4.407], [3.548, 4.026, 11.85], [9.193, 8.815, 5.452], [5.429, 4.603, 6.51], [13.244, 11.503, 10.893], [3.659, 4.684, 2.202], [11.0, 11.847, 6.659], [0.864, 6.773, 3.523], [8.48, 8.019, 12.552], [2.268, 11.488, 2.862], [10.762, 7.984, 2.323], [10.623, 11.16, 13.344], [6.577, 2.785, 10.345], [5.313, 1.891, 0.377], [11.604, 7.079, 12.181], [0.622, 5.267, 10.136], [1.57, 9.578, 5.59], [9.807, 4.895, 1.094], [13.063, 5.737, 6.608], [8.16, 3.485, 4.678], [0.977, 5.831, 0.103], [10.303, 0.673, 2.053], [8.899, 4.353, 7.73], [8.27, 10.584, 8.249], [3.042, 10.932, 12.806], [4.94, 2.029, 3.975], [5.478, 12.406, 2.153], [10.671, 1.039, 4.047], [9.155, 0.9, 8.903]], "Sb": [[12.526, 3.505, 8.723], [8.422, 5.655, 9.731], [1.677, 5.122, 5.158], [7.479, 4.785, 1.852], [6.32, 2.387, 5.957], [2.931, 2.934, 0.594], [5.099, 11.107, 7.477], [0.596, 0.083, 9.434], [0.726, 7.965, 12.279], [7.648, 5.55, 5.978], [10.219, 8.825, 10.968], [6.7, 1.128, 2.549]]}}, "structure_relaxed_by_dft": {"cubic_cell_side_angstrom": 13.358, "positions_angstrom": {"Ge": [[11.875, 12.873, 4.693], [2.217, 9.831, 1.282], [11.693, 12.407, 1.369], [0.899, 6.662, 8.648], [7.844, 12.238, 9.186], [10.25, 6.922, 0.43], [6.332, 11.073, 3.372], [8.958, 11.052, 5.785], [8.384, 2.042, 10.743], [1.254, 12.376, 12.403], [1.967, 9.318, 8.056], [2.557, 6.413, 2.135], [5.568, 3.556, 12.235], [10.112, 12.657, 11.617], [8.655, 8.491, 2.962], [3.182, 10.714, 4.818], [0.168, 2.129, 5.967]], "S": [[6.682, 5.336, 12.883], [9.726, 3.838, 10.897], [5.714, 12.869, 9.02], [7.558, 12.418, 4.723], [0.184, 9.06, 0.928], [3.629, 8.091, 1.115], [0.731, 3.458, 4.259], [2.307, 0.586, 11.238], [9.898, 7.282, 9.099], [7.689, 10.152, 1.885], [3.011, 7.335, 8.2], [8.442, 0.872, 12.571], [12.341, 1.761, 10.431], [1.299, 2.779, 7.796], [3.932, 12.476, 5.943], [0.053, 8.717, 9.038], [0.288, 0.017, 0.804], [7.165, 6.788, 2.886], [8.302, 11.085, 11.048], [11.871, 11.212, 3.246], [2.927, 10.934, 9.173], [0.571, 13.35, 5.419], [11.462, 2.299, 6.642], [5.044, 9.504, 4.351], [3.501, 4.237, 11.825], [9.027, 8.902, 5.135], [5.685, 4.843, 6.141], [13.172, 11.597, 10.934], [3.97, 4.725, 2.258], [10.809, 12.035, 6.476], [1.646, 7.049, 3.993], [8.651, 7.872, 12.557], [2.13, 11.325, 2.968], [10.715, 8.088, 2.257], [10.482, 11.171, 0.061], [6.294, 2.766, 10.281], [5.013, 1.879, 0.313], [11.791, 6.845, 12.137], [0.738, 5.318, 10.317], [1.481, 9.753, 5.924], [10.001, 4.821, 1.103], [13.268, 5.986, 6.759], [8.529, 3.536, 4.538], [0.942, 5.531, 0.772], [10.293, 0.717, 1.934], [8.935, 4.293, 7.748], [8.209, 10.502, 7.815], [2.935, 10.985, 12.882], [5.12, 2.001, 3.964], [5.275, 12.438, 1.994], [11.047, 1.372, 3.738], [9.002, 0.787, 8.931]], "Sb": [[12.372, 3.533, 8.717], [8.281, 5.508, 9.752], [1.925, 5.135, 5.603], [7.652, 4.652, 1.715], [6.634, 2.582, 5.824], [2.708, 3.356, 0.608], [4.904, 11.014, 7.694], [0.575, 0.178, 9.492], [0.867, 7.423, 12.463], [8.015, 5.575, 5.844], [10.263, 8.841, 10.928], [6.578, 1.162, 2.22]]}}, "run_times": ["a learned potential's quench at 0.5 K/ps in LAMMPS, 4 melts to a run, 4 runs (400 atoms): 5,657 to 7,859 s each on 4 vCPUs (AMD EPYC).", "a learned potential's quench of 6 small cells in LAMMPS (80 atoms): 270 s on 4 vCPUs (AMD EPYC).", "r²SCAN-D3 relaxation, 6 runs (80 to 81 atoms): 105 to 538 s each on 16 vCPUs (Intel Xeon).", "r²SCAN-D3 single point, 6 runs (80 to 81 atoms): 6 to 13 s each on 16 vCPUs (AMD EPYC, Intel Xeon).", "HSE06 single point, 6 runs (80 to 81 atoms): 17 to 56 s each on 16 vCPUs (AMD EPYC, Intel Xeon)."]}